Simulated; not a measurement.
{"formula": "Y7Co2S2", "space_group": "Imm2", "property": "altermagnetism and spin splitting", "method": {"name": "r²SCAN", "program": "dft", "known_error": "Its classing of a given order agreed with a second analysis for all 137 antiferromagnets in our tests, so it is as sure as the calculated order and structure."}, "notes": ["The remaining notes are on the crystal's structure and ground state.", "r²SCAN can give a metal moments that are too large, or that the real one lacks, and can choose the wrong order."], "values": {"is_altermagnet": false, "largest_spin_moment_within_a_sphere_μB": 1.32, "best_other_order_less_best_altermagnet_meV_per_magnetic_atom": -0.5}, "structure": {"cell": {"a": 3.733, "b": 15.201, "c": 9.265}, "sites": [["Y", "2a", 0, 0, 0], ["Y", "4d", 0, 0.1186, 0.3888], ["Y", "4d", 0, 0.3118, 0.5966], ["Y", "4d", 0, 0.3707, 0.2375], ["Co", "4d", 0, 0.2415, 0.8859], ["S", "2a", 0, 0, 0.6333], ["S", "2b", 0, 0.5, 0.7385]], "relaxed_in": "r²SCAN", "starting_structure": "a guess, made by putting other elements into a known structure and scaling its cell"}, "ground_state": {"method": "r²SCAN", "program": "dft", "energy_above_hull_meV_per_atom": 68, "magnetic_order": "antiferromagnetic"}, "notes_on_the_results": {"notes": ["In the calculated order, spins are parallel out to 3.73 Å, and opposed in all of the Co–Co pairs at 5.00 Å. The real crystal's pattern can be another.", "It isn't an altermagnet, since a translation takes one spin's atoms to the other's, which makes the two spins' bands the same at every k-point. Of the orders that were searched, the best altermagnet lies within 4 meV per Co of it, which is too close to rank. The two oppose about the same shares of the near pairs of spins, so a list of orders by those shares may show them as one."]}}